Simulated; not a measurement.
{"subject": "Segregation of Y to the Σ13 (431)[-111] symmetric tilt boundary of Mo (bcc)", "series": ["Guests at the Σ13 (431)[-111] symmetric tilt boundary of Mo (bcc), in which the guest changes", "Y at the grain boundaries of Mo (bcc), in which the boundary changes", "Y at the Σ13 (431)[-111] symmetric tilt boundary of bcc metals, in which the host changes"], "method": "Plane-wave PAW r²SCAN, at a cutoff of 450 eV, with no spin–orbit coupling, zero-point energy or entropy. The periodic cell has 160 sites and one guest for every 1.01 nm² of the boundary, 10.3 Å from its images. Its size is fixed, and its second boundary, whose atoms are held, is 12.6 Å away. The learned potential PET-MAD proposed forms at the boundary from 21 starts. r²SCAN relaxed 5 of those forms, mostly the likeliest to be lowest. The perfect crystal, in a cell of 128 sites, was searched likewise. The starts had the guest both on sites and in holes, and an atom that it replaces goes to the perfect crystal. A guest beside a vacancy wasn't tried, and a large one may lie lower there. Relaxations ran to 0.015 eV/Å, looser than the program's default, on 4 k-points with a Gaussian smearing of 0.25 eV. Each energy is a single point on 24 k-points, at a smearing of 0.15 eV, with a search for lower electronic states, extrapolated to no smearing. In those the program solves a few k-points and interpolates to the rest, which isn't its default, and the search's trials take a coarser mesh. The other cells' meshes are about as dense. The other methods are such single points on r²SCAN's lowest structures, scaled to their own volume of Mo: PBEsol (300 eV, lengths × 0.9932) and RPBE (300 eV, lengths × 1.008). Neighbours are an element's atoms up to 1.25 times as far as its nearest. A segregation energy is a form's energy less that of the guest's lowest form in the perfect crystal, so a negative one means that the boundary binds it. Whether the guest would dissolve or precipitate isn't tested.", "known_errors": "In our tests on 14 cases in metals, twice the area moved the lowest segregation energy by 0.04 eV on average (6% of the mean size, and at most 0.20 eV), and the change in the work of separation by 0.05 eV on average (5% of the mean size, and at most 0.39 eV). Harder searches on other potentials found a form over 0.05 eV lower, in the bulk or at the boundary, in none of 40 random cases, and on the faces in 1 of 40.", "lab_check": "This sort missed its lab check, of segregation energies in metals. Differences between guests' enthalpies in one metal were off by 0.43 eV, or 139% of their measured size. The median of three of our higher-energy boundaries stood for a polycrystal. Ours is the lowest site's energy at 0 K, while a measurement is made hot, and averages over many sites.", "clean_boundary": {"method": "r²SCAN", "crystal": "bcc", "sigma": 13, "disorientation_deg": 27.8, "energy_J_m2": 1.931, "excess_volume_A": 0.25, "work_of_separation_J_m2": 4.53, "roomiest_hole_radius_A": 2.06, "roomiest_hole_radius_in_the_bulk_A": 1.76, "repeat_in_coincidence_cells": 1, "found_by": "A search of 2,399 trials on interatomic potentials, ranked by the learned PET-MAD, varied the grains' slide, the boundary's number of atoms and its repeat, at the crystal's composition. r²SCAN relaxed the lowest candidates, and this is the lowest of those that ended soundly, or the simplest that ties with it."}, "in_the_perfect_crystal": [{"form": "in place of Mo", "r²SCAN": {"site_without_the_guest": {"neighbours": "14 Mo at a mean 2.91 Å", "Voronoi_volume_A3": 15.6}, "guest_to_neighbours_A": {"Mo": [2.81, 2.81, 2.81, 2.81, 2.81, 2.81, 2.81, 2.81, 3.18, 3.18, 3.18, 3.18, 3.18, 3.18]}, "guest_Voronoi_volume_A3": 16.9, "largest_move_of_the_host_A": 0.08, "guest_Bader_charge_e": 1.23}}], "at_the_boundary": [{"form": "in place of Mo, 0.9 Å from the plane (the roomiest site)", "such_places_per_nm2": 7.9, "r²SCAN": {"site_without_the_guest": {"neighbours": "12 Mo at a mean 2.95 Å", "Voronoi_volume_A3": 17.7}, "guest_to_neighbours_A": {"Mo": [2.83, 2.85, 2.92, 2.97, 2.98, 3.0, 3.0, 3.12, 3.14, 3.22, 3.29, 3.37, 3.41, 3.44, 3.48]}, "guest_Voronoi_volume_A3": 19.6, "largest_move_of_the_host_A": 0.22, "guest_Bader_charge_e": 1.4, "segregation_energy_eV": -1.67}}, {"form": "in place of Mo, 1.7 Å from the plane", "such_places_per_nm2": 7.9, "r²SCAN": {"site_without_the_guest": {"neighbours": "9 Mo at a mean 2.78 Å", "Voronoi_volume_A3": 16.4}, "guest_to_neighbours_A": {"Mo": [2.53, 2.79, 2.83, 2.84, 2.85, 2.98, 3.01, 3.02, 3.14]}, "guest_Voronoi_volume_A3": 18.2, "largest_move_of_the_host_A": 0.19, "guest_Bader_charge_e": 1.23, "segregation_energy_eV": -0.45}}, {"form": "in place of Mo, 2.3 Å from the plane", "such_places_per_nm2": 7.9, "r²SCAN": {"site_without_the_guest": {"neighbours": "11 Mo at a mean 2.84 Å", "Voronoi_volume_A3": 16.2}, "guest_off_that_site_A": 0.32, "guest_to_neighbours_A": {"Mo": [2.63, 2.77, 2.83, 2.84, 2.88, 2.98, 2.99, 3.02, 3.1, 3.18, 3.27]}, "guest_Voronoi_volume_A3": 18.4, "largest_move_of_the_host_A": 0.29, "guest_Bader_charge_e": 1.26, "segregation_energy_eV": -0.35}}, {"form": "in place of Mo, 3.5 Å from the plane", "such_places_per_nm2": 7.9, "r²SCAN": {"site_without_the_guest": {"neighbours": "14 Mo at a mean 2.92 Å", "Voronoi_volume_A3": 15.9}, "guest_off_that_site_A": 0.38, "guest_to_neighbours_A": {"Mo": [2.76, 2.82, 2.85, 2.91, 2.98, 3.02, 3.08, 3.1, 3.16, 3.2, 3.24, 3.25, 3.37]}, "guest_Voronoi_volume_A3": 19.1, "largest_move_of_the_host_A": 0.64, "guest_Bader_charge_e": 1.35, "segregation_energy_eV": -0.04}}, {"form": "in place of Mo, 0.6 Å from the plane (the tightest site)", "such_places_per_nm2": 7.9, "r²SCAN": {"site_without_the_guest": {"neighbours": "10 Mo at a mean 2.78 Å", "Voronoi_volume_A3": 15.5}, "guest_to_neighbours_A": {"Mo": [2.55, 2.78, 2.8, 2.83, 2.84, 2.84, 3.07, 3.1, 3.11, 3.14]}, "guest_Voronoi_volume_A3": 18.0, "largest_move_of_the_host_A": 0.37, "guest_Bader_charge_e": 1.14, "segregation_energy_eV": 0.35}}], "lowest_form": {"segregation_energy_eV": {"r²SCAN": -1.67, "PBEsol": -1.54, "RPBE": -1.55}, "agreement": "The methods agree on the sign. In r²SCAN, PBEsol and RPBE the boundary binds the guest. They span 0.13 eV, or 8% of the largest."}, "cohesion": {"method": "The cell is parted at the weakest cut that was found for the clean boundary (others may be as weak) by 13 Å of vacuum, with a dipole correction, and relaxed. The change in the work of separation is the guest's energy on the faces less that in its lowest form at the boundary (Rice and Wang's measure), so a positive one strengthens it and a negative one embrittles it. This is ideal brittle parting, with no plasticity, and it matters only as far as the guest gathers there. r²SCAN relaxed 3 of the potential's forms on the faces.", "lab_check": "This sort passed its lab check, of the sign of a guest's effect on cohesion in metals. Most of those measurements are loose, and the size of the change is unchecked.", "with_the_guest_in_its_lowest_form_on_or_just_under_either_face": {"form": "added, 1.0 Å beyond the outermost plane of a face", "r²SCAN": {"guest_to_neighbours_A": {"Mo": [2.87, 2.98, 2.98, 3.19, 3.34, 3.43]}, "largest_move_of_the_host_A": 0.06, "guest_Bader_charge_e": 1.33, "change_in_work_function_eV": -0.71, "segregation_energy_eV": -3.21}, "change_in_work_of_separation_eV_per_guest": {"r²SCAN": -1.54, "PBEsol": -1.53, "RPBE": -1.37}, "at_this_coverage": {"r²SCAN": {"J_m2": -0.24, "percent_of_the_clean_work": -5.4}}, "agreement": "The methods agree on the sign. In r²SCAN, PBEsol and RPBE it lowers the work of separation of the boundary. They span 0.17 eV, or 11% of the largest."}, "with_the_guest_left_where_that_cut_finds_it": {"form": "in place of Mo, 0.2 Å beyond the outermost plane of a face", "r²SCAN": {"site_without_the_guest": {"neighbours": "10 Mo at a mean 2.85 Å"}, "guest_off_that_site_A": 0.7, "guest_to_neighbours_A": {"Mo": [2.95, 2.95, 2.96, 2.96, 3.2, 3.21, 3.22, 3.25, 3.5, 3.55]}, "largest_move_of_the_host_A": 0.26, "guest_Bader_charge_e": 1.35, "change_in_work_function_eV": -0.29, "segregation_energy_eV": -2.71}, "change_in_work_of_separation_eV_per_guest": {"r²SCAN": -1.04, "PBEsol": -1.06, "RPBE": -0.95}, "at_this_coverage": {"r²SCAN": {"J_m2": -0.16, "percent_of_the_clean_work": -3.6}}, "agreement": "The methods agree on the sign. In r²SCAN, PBEsol and RPBE it lowers the work of this parting, which isn't the easiest. They span 0.11 eV, or 10% of the largest."}}, "structure": {"about": "The lowest form at the boundary, relaxed in r²SCAN, in Å, from the guest outwards. The boundary is normal to z.", "cell": [[10.915, 0.0, 0.0], [-4.548, 9.276, 0.0], [0.0, 0.0, 25.211]], "atoms": "Y 0.00 0.00 0.00; Mo -0.86 2.70 0.05; Mo 2.85 0.03 -0.17; Mo -2.91 -0.06 -0.22; Mo 1.41 -2.29 1.28; Mo -1.36 -2.29 1.32; Mo 0.89 1.70 -2.30; Mo 0.74 -2.69 -1.10; Mo -0.56 -0.51 3.03; Mo -1.01 -0.80 -2.86; Mo 1.91 2.59 0.03; Mo 1.19 1.94 2.37; Mo -1.84 1.66 -2.28; Mo 1.73 -0.78 -2.83; Mo -1.54 1.95 2.38; Mo -2.00 -2.64 -1.07; Mo 2.17 -0.49 2.96; Mo -3.58 2.52 0.03; Mo -3.26 -0.48 2.98; Mo 3.47 -2.63 -1.09; Mo -0.04 4.24 -1.72; Mo 3.61 1.67 -2.29; Mo -3.74 -0.79 -2.81; Mo 0.38 -3.03 3.64; Mo -4.06 -2.18 1.28; Mo -0.07 -3.29 -3.53; Mo -0.05 0.97 -4.73; Mo 4.13 -2.19 1.27; Mo 0.35 4.57 1.62; Mo 3.91 1.92 2.36; Mo 0.36 1.29 4.82; Mo -4.27 1.93 2.37; Mo -2.36 -3.04 3.63; Mo 2.70 4.24 -1.69; Mo 4.46 -0.79 -2.82; Mo -2.79 4.23 -1.70; Mo -4.59 1.68 -2.30; Mo -2.40 4.56 1.63; Mo 5.41 -0.02 -0.24; Mo -0.98 3.48 -4.14; Mo 2.66 -3.29 -3.53; Mo 2.68 0.97 -4.73; Mo -2.38 1.29 4.82; Mo -2.79 0.98 -4.73; Mo -2.81 -3.30 -3.53; Mo 0.83 -1.52 -5.33; Mo -0.57 3.79 4.14; Mo 3.11 -3.02 3.63; Mo 1.75 3.47 -4.13; Mo 3.06 4.54 1.61; Mo 1.28 -1.21 5.44; Mo -1.46 -1.21 5.43; Mo 4.91 -0.48 2.97; Mo -1.90 -1.51 -5.32; Mo 3.08 1.28 4.81; Mo 2.15 3.78 4.13; Mo -3.30 3.79 4.14; Mo -3.70 3.48 -4.13; Mo 3.55 -1.52 -5.33; Mo -6.27 2.56 0.04; Mo 6.18 -2.65 -1.08; Mo 4.00 -1.21 5.43; Mo -4.19 -1.21 5.43; Mo -5.12 4.51 1.63; Mo -0.53 -3.71 6.05; Mo -5.10 1.28 4.81; Mo -5.51 4.22 -1.70; Mo 0.82 2.75 -6.58; Mo -4.63 -1.51 -5.33; Mo 5.39 -3.29 -3.53; Mo -0.99 0.25 -7.18; Mo -0.97 -4.03 -5.99; Mo -5.51 0.97 -4.73; Mo -0.54 0.57 7.30; Mo -1.91 2.75 -6.59; Mo 1.74 0.25 -7.19; Mo 1.26 3.07 6.63; Mo 2.20 -3.71 6.05; Mo 1.76 -4.03 -6.00; Mo -1.47 3.08 6.64; Mo 5.84 -3.01 3.62; Mo 2.19 0.57 7.30; Mo -3.26 -3.71 6.05; Mo 3.54 2.75 -6.58; Mo -3.26 0.57 7.30; Mo -3.71 0.25 -7.18; Mo -0.08 -2.25 -7.80; Mo 0.34 -1.91 7.89; Mo -6.03 3.78 4.14; Mo -6.44 3.47 -4.13; Mo -4.20 3.07 6.64; Mo -2.39 -1.91 7.89; Mo 4.47 0.25 -7.19; Mo 4.49 -4.03 -5.99; Mo -4.64 2.76 -6.59; Mo 2.65 -2.26 -7.80; Mo -2.81 -2.26 -7.80; Mo 4.92 -3.71 6.05; Mo 3.08 -1.91 7.89; Mo 4.92 0.57 7.30; Mo -0.11 2.05 -9.02; Mo 0.37 2.36 9.11; Mo 2.62 2.05 -9.02; Mo 1.27 -4.42 8.50; Mo -2.84 2.05 -9.02; Mo -0.96 4.51 -8.50; Mo 0.81 -0.50 -9.63; Mo -1.46 -4.42 8.49; Mo -2.36 2.36 9.11; Mo 5.38 -2.26 -7.80; Mo 1.76 4.51 -8.50; Mo -1.92 -0.50 -9.63; Mo 1.30 -0.14 9.81; Mo 3.10 2.36 9.10; Mo -1.43 -0.14 9.81; Mo 5.80 -1.91 7.89; Mo -6.93 3.07 6.63; Mo 7.22 -4.03 -6.00; Mo 3.54 -0.50 -9.63; Mo -3.69 4.51 -8.50; Mo 4.00 -4.42 8.49; Mo 4.03 -0.14 9.81; Mo -4.16 -0.14 9.81; Mo -0.57 -2.60 10.32; Mo -0.89 -2.91 -10.24; Mo -5.09 2.36 9.10; Mo -4.65 -0.50 -9.63; Mo -5.57 2.05 -9.01; Mo 1.84 -2.91 -10.24; Mo 2.16 -2.60 10.32; Mo -3.30 -2.60 10.32; Mo -3.62 -2.91 -10.24; Mo -1.13 1.19 -11.34; Mo 1.60 1.19 -11.34; Mo -6.42 4.51 -8.50; Mo 4.56 -2.91 -10.24; Mo -0.44 1.73 11.54; Mo 0.83 3.74 -11.06; Mo 6.73 -4.42 8.49; Mo 4.89 -2.60 10.32; Mo 1.26 4.13 10.93; Mo -1.47 4.13 10.93; Mo -1.90 3.74 -11.06; Mo 2.29 1.73 11.54; Mo -3.86 1.19 -11.34; Mo -3.17 1.73 11.54; Mo 4.33 1.19 -11.34; Mo 3.56 3.74 -11.06; Mo 0.38 -0.90 12.36; Mo -4.20 4.13 10.94; Mo -4.62 3.74 -11.06; Mo -2.35 -0.90 12.36; Mo 3.11 -0.90 12.36; Mo -5.90 1.73 11.54; Mo 1.15 -3.45 -12.57; Mo -1.58 -3.45 -12.57; Mo -6.92 4.13 10.93; Mo 3.87 -3.45 -12.57; Mo 5.84 -0.90 12.36; Mo 6.60 -3.45 -12.57"}, "run_times": ["relaxations with the learned potential PET-MAD, which propose the guest's sites, 3 runs (128 to 160 atoms): 59 to 423 s each on 16 vCPUs (AMD EPYC, Intel Xeon).", "r²SCAN relaxation, 12 runs (128 to 160 atoms): 177 to 1,959 s each on 8 vCPUs (AMD EPYC, AMD EPYC 9755, Intel Xeon).", "r²SCAN single point, with a search for lower electronic states, in the DFT code, 3 runs (128 to 160 atoms): 340 to 1,703 s each on 16 vCPUs (AMD EPYC).", "PBEsol stresses of the perfect crystal, for its lattice, in the DFT code (1 atoms): 5 s on 16 vCPUs (AMD EPYC).", "PBEsol single point, with a search for lower electronic states, in the DFT code, 2 runs (128 atoms): 144 to 220 s each on 16 vCPUs (AMD EPYC, Intel Xeon).", "RPBE stresses of the perfect crystal, for its lattice, in the DFT code (1 atoms): 4 s on 16 vCPUs (AMD EPYC).", "RPBE single point, with a search for lower electronic states, in the DFT code, 2 runs (128 atoms): 100 to 201 s each on 16 vCPUs (AMD EPYC, Intel Xeon).", "r²SCAN single point, with a search for lower electronic states, in the DFT code, 8 runs (160 to 161 atoms): 45 to 150 s each on one H100.", "PBEsol single point, with a search for lower electronic states, in the DFT code, 3 runs (160 to 161 atoms): 27 to 41 s each on one H100.", "PBEsol single point, with a search for lower electronic states, in the DFT code, 2 runs (160 atoms): 20 to 32 s each on one H200.", "RPBE single point, with a search for lower electronic states, in the DFT code, 3 runs (160 to 161 atoms): 32 to 39 s each on one H100.", "RPBE single point, with a search for lower electronic states, in the DFT code, 2 runs (160 atoms): 21 to 28 s each on one H200.", "r²SCAN relaxation (160 atoms): 354 s on 16 vCPUs (AMD EPYC).", "r²SCAN relaxation, 4 runs (160 to 161 atoms): 20 to 24 s each on one H100.", "r²SCAN single point, with a search for lower electronic states, in the DFT code (160 atoms): 69 s on one H200."]}